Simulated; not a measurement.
{"material": "R-3m KLaTe₂(10-14) on I4/mmm Ba₂ZnN₂(001)", "family": "junctions of semiconductors and insulators", "design": {"substrate": "Ba2ZnN2", "film": "KLaTe2", "fit": 1}, "method": "One abrupt interface between two stoichiometric slabs in vacuum, at 0 K, with the film strained to the substrate. Indices are on the axes of each space group's standard setting. Each crystal was relaxed beforehand in r²SCAN+rVV10 in VASP. The learned potential PET-MAD ranked its faces and endings, and with D3 chose the arrangement, and but for magnetic metals and some other magnets set the film's thinning and inner displacements and each slab's far face, which DFT holds as they are. r²SCAN+rVV10 in our DFT code (PAW, 480 eV, dipole correction) relaxed up to 6 Å on each side of the interface, and the same atoms of each slab alone, for up to three pairs of endings. The values are those of the pair with the highest work of separation less the cost of its two cuts, which is the potential's less what the bare slabs gain in DFT. Band edges are those of the unstrained bulk crystals in HSE06, plus any spin–orbit shift from r²SCAN in VASP, lined up by the atoms' potentials in each slab's middle, and followed to the interface along any field there.", "check_against_measurements": {"summary": "The valence offsets were compared with published measurements on 103 pairs, whatever face was measured, and the conduction offsets on 40, many of them derived from measured gaps. They were 0.91 and 0.93 eV off (root mean square). Half of the valence offsets were within 0.38 eV, but 19 missed by over 1 eV, and the worst by 3.9 eV. Sorted afterwards, those with a face that is said to be made neutral by a partly filled plane, or with a warning of a field, did no better than predicting no change, and those with a gap of over 6 eV were about 1.2 eV off. The work and the dipole are unchecked. About a fifth of the library was added after this comparison: most of its magnets, ordered alloys and semimetals, every crystal of over 24 atoms, and those with Pr, Nd or a noble gas.", "properties": {"valence offset": {"bar": "missed, with a mean error in a change of 0.92 eV, against a bar of 0.35 and 1.76 for predicting no change", "least_change_taken_as_resolved": "0.95 eV"}, "conduction offset": {"bar": "missed, with a mean error in a change of 0.70 eV, against a bar of 0.35 and 1.42 for predicting no change", "least_change_taken_as_resolved": "0.95 eV"}}}, "known_limit": "Our DFT code often warns that a k-mesh, which is shifted off Γ, lacks the crystal's symmetry. For 107 bulk crystals with that warning, the HSE06 gaps were within 0.1 eV of VASP's. Its effect on the slabs is untested.", "warnings": ["Nothing tests how far the two crystals would react in time, or whether this interface could be grown. Other faces, endings or oxygen contents can give very different values."], "caution": "Some of these results are doubtful; see the notes after them.", "substrate": {"formula": "Ba2ZnN2", "space_group": "I4/mmm", "lattice_lengths_A": [4.146, 4.146, 12.914], "face": "(001)", "cells_in_the_ending": 1, "outer_planes_before_relaxing": "BaN, Zn at 2.0 Å", "on_the_relaxed_bare_face": "each element's outermost atom lies at a depth of 0.0 Å for Ba, 0.3 Å for N and 2.1 Å for Zn", "hse06_gap_eV": 1.18, "r2scan_rvv10_gap_without_spin_orbit_coupling_eV": 0.67, "spin_orbit_coupling_included": true, "bare_ionisation_energy_eV": 1.67, "bare_electron_affinity_eV": 0.49}, "film": {"formula": "KLaTe2", "space_group": "R-3m", "lattice_lengths_A": [4.692, 4.692, 24.261], "face": "(10-14)", "cells_in_the_ending": 1, "outer_planes_before_relaxing": "KLaTe₂, KLaTe₂ at 3.5 Å", "on_the_relaxed_bare_face": "each element's outermost atom lies at a depth of 0.0 Å for Te, 0.1 Å for K and 0.4 Å for La", "note": "The lattice lengths are the unstrained crystal's, and the bare levels the strained film's.", "hse06_gap_eV": 1.96, "r2scan_rvv10_gap_without_spin_orbit_coupling_eV": 1.93, "spin_orbit_coupling_included": true, "bare_ionisation_energy_eV": 4.78, "bare_electron_affinity_eV": 2.82}, "fit": "2 cells of KLaTe₂(10-14) on 5 of Ba₂ZnN₂(001), with [20-2-1] along [2-10], in 85.9 Å² and 148 atoms; the film is strained by −1.2% and −4.8% in the plane and +1.2% along its normal", "values": {"valence_offset_eV": -1.22, "conduction_offset_eV": -0.44, "work_of_separation_J_per_m2": 0.72, "shortest_distance_across_A": 2.19, "interface_dipole_eV": 1.89, "alignment": "staggered (type II), with the lower conduction edge in KLaTe₂ and the higher valence edge in Ba₂ZnN₂"}, "standard_errors": {}, "definitions": {"valence_offset_eV": "The film's valence edge less the substrate's.", "conduction_offset_eV": "The film's conduction edge less the substrate's.", "work_of_separation_J_per_m2": "The energy to part the interface into two relaxed slabs, with the film still strained.", "shortest_distance_across_A": "The shortest distance between an atom of the substrate and one of the film.", "interface_dipole_eV": "How far joining raises the film's levels against the substrate's, from where a common vacuum level puts them."}, "search": ["the learned potential PET-MAD, with D3's dispersion, relaxed 32 placings, and has a work of separation of 0.65 J/m² for this one", "Ba₂ZnN₂ ends, before relaxing and in one cell of its face, in BaN, Zn at 2.0 Å", "KLaTe₂ ends, before relaxing and in one cell of its face, in KLaTe₂, KLaTe₂ at 3.5 Å"], "other_endings": [], "bonding": "shortest distance across 2.19 Å (La–N, the film's atom first); contacts within 1.17 times their covalent radii and 0.7 Å of both atoms' shortest: La–N 1.2 per nm² at 2.19 Å, Te–Ba 7.0 per nm² at 3.53–4.00 Å, K–Ba 2.3 per nm² at 3.75–4.04 Å, La–Ba 1.2 per nm² at 4.15 Å", "structure": {"cell_A": [[4.146, 8.292, 0.0], [-8.292, 4.146, 0.0], [0.0, 0.0, 57.6]], "symbols": "Ba N Zn N Ba Ba N Zn N Ba Ba N Zn N Ba Ba N Zn N Ba Ba N Zn N Ba Ba N Zn N Ba Ba N Zn N Ba Ba N Zn N Ba Ba N Zn N Ba Ba N Zn N Ba Ba N Zn N Ba Ba N Zn N Ba Ba N Zn N Ba Ba N Zn N Ba Ba N Zn N Ba Ba N Zn N Ba Ba N Zn N Ba Ba N Zn N Ba Ba N Zn N Ba Ba N Zn N Ba Te K La Te Te K La Te Te K La Te Te K La Te Te K La Te Te K La Te Te K La Te Te K La Te Te K La Te Te K La Te Te K La Te Te K La Te", "substrate_atoms": 100, "positions_from_the_learned_potential_A": [[-4.14, 4.14, 6.66], [-2.06, 6.22, 7.04], [-2.07, 6.22, 8.85], [-2.08, 6.22, 10.66], [-0.0, 8.29, 10.81], [-2.07, 6.22, 13.24], [-0.0, 8.29, 13.42], [-4.15, 4.15, 15.25], [-4.15, 4.15, 17.07], [-2.07, 6.22, 17.25], [-4.15, 4.15, 19.7], [-2.07, 6.22, 19.88], [-2.07, 6.22, 21.7], [-2.07, 6.22, 23.53], [-0.0, 8.29, 23.71], [-2.07, 6.2, 26.15], [-0.12, 8.3, 26.23], [-4.07, 4.07, 28.01], [0.4, 8.37, 29.79], [-2.09, 5.86, 30.45], [-4.14, 8.29, 6.66], [-2.06, 10.36, 7.04], [-2.07, 10.36, 8.85], [-2.08, 10.37, 10.66], [-4.15, 4.14, 10.81], [-2.07, 10.36, 13.24], [-4.15, 4.15, 13.42], [-4.15, 8.29, 15.25], [-4.15, 8.29, 17.07], [-2.07, 10.36, 17.25], [-4.15, 8.29, 19.7], [-2.07, 10.36, 19.88], [-2.07, 10.36, 21.7], [-2.07, 10.36, 23.53], [-4.15, 4.15, 23.71], [-2.06, 10.37, 26.17], [-4.31, 4.16, 26.22], [-3.98, 8.24, 28.02], [-3.58, 3.93, 29.72], [-1.79, 9.92, 30.32], [-8.28, 4.14, 6.66], [-6.21, 6.22, 7.04], [-6.22, 6.22, 8.85], [-6.22, 6.22, 10.66], [-4.15, 8.29, 10.81], [-6.22, 6.22, 13.24], [-4.15, 8.29, 13.42], [0.0, 0.0, 15.25], [0.0, 0.0, 17.07], [-6.22, 6.22, 17.25], [-8.29, 4.15, 19.7], [-6.22, 6.22, 19.88], [-6.22, 6.22, 21.7], [-6.22, 6.22, 23.53], [-4.15, 8.29, 23.71], [-6.21, 6.22, 26.18], [-4.3, 8.34, 26.24], [-8.03, 4.11, 28.71], [-3.56, 7.97, 29.74], [-5.89, 6.59, 30.23], [0.01, 4.14, 6.66], [2.08, 6.22, 7.04], [2.08, 6.22, 8.85], [2.07, 6.22, 10.66], [4.14, 8.29, 10.81], [2.07, 6.22, 13.24], [4.15, 8.29, 13.42], [-0.0, 4.15, 15.25], [-0.0, 4.15, 17.07], [2.07, 6.22, 17.25], [0.0, 4.15, 19.7], [2.07, 6.22, 19.88], [2.07, 6.22, 21.7], [2.07, 6.22, 23.53], [4.15, 8.29, 23.71], [2.12, 6.23, 26.23], [4.1, 8.3, 26.91], [0.13, 4.21, 27.97], [-7.86, 4.19, 30.61], [1.87, 6.4, 30.47], [0.01, 8.29, 6.66], [-2.06, 2.07, 7.04], [-2.07, 2.07, 8.85], [-2.08, 2.08, 10.66], [-0.0, 4.14, 10.81], [-2.07, 2.07, 13.24], [-0.0, 4.15, 13.42], [-0.0, 8.29, 15.25], [-0.0, 8.29, 17.07], [-2.07, 2.07, 17.25], [0.0, 8.29, 19.7], [-2.07, 2.07, 19.88], [-2.07, 2.07, 21.7], [-2.07, 2.07, 23.53], [-0.0, 4.15, 23.71], [-2.05, 2.06, 26.18], [-0.17, 4.12, 26.19], [0.08, 8.28, 28.03], [0.6, 4.3, 29.68], [-1.9, 2.05, 30.13], [-5.1, 9.67, 50.94], [-4.14, 6.4, 50.73], [-2.12, 10.45, 50.5], [-3.2, 3.12, 50.55], [-2.08, 10.54, 47.37], [-1.1, 7.31, 47.33], [-3.16, 3.19, 47.32], [-4.27, 6.16, 47.15], [-7.32, 5.23, 44.07], [-2.2, 10.29, 43.9], [-4.27, 6.14, 43.91], [-1.22, 7.06, 43.75], [-4.28, 6.12, 40.65], [-3.31, 2.89, 40.49], [-1.23, 7.03, 40.49], [-2.33, 10.02, 40.33], [-5.4, 9.08, 37.27], [-4.46, 5.85, 37.09], [-2.38, 10.04, 37.1], [-3.43, 2.65, 37.0], [-2.3, 9.86, 33.77], [-5.57, 8.69, 33.97], [-7.72, 4.43, 32.81], [-4.59, 5.53, 33.33], [-0.96, 7.6, 50.94], [0.0, 4.33, 50.73], [2.02, 8.38, 50.5], [-7.35, 5.19, 50.55], [2.07, 8.47, 47.37], [-5.25, 9.38, 47.33], [-7.31, 5.26, 47.32], [-0.12, 4.09, 47.15], [-3.17, 3.16, 44.07], [1.95, 8.22, 43.9], [-0.12, 4.07, 43.91], [-5.37, 9.13, 43.75], [-0.14, 4.05, 40.65], [-7.45, 4.96, 40.49], [-5.38, 9.11, 40.49], [1.81, 7.95, 40.33], [-1.23, 7.03, 37.3], [-0.25, 3.74, 37.08], [1.87, 7.92, 37.08], [-7.6, 4.67, 36.71], [1.67, 7.89, 33.72], [-1.42, 6.63, 34.07], [-3.44, 2.68, 33.94], [-0.49, 3.45, 33.14]], "relaxed_positions_A": [[-4.14, 4.14, 6.66], [-2.06, 6.22, 7.04], [-2.07, 6.22, 8.85], [-2.08, 6.22, 10.66], [-0.0, 8.29, 10.81], [-2.07, 6.22, 13.24], [0.0, 8.29, 13.42], [-4.15, 4.15, 15.25], [-4.15, 4.15, 17.07], [-2.07, 6.22, 17.25], [-4.15, 4.15, 19.7], [-2.07, 6.22, 19.88], [-2.07, 6.22, 21.7], [-2.07, 6.22, 23.53], [0.0, 8.29, 23.71], [-2.06, 6.21, 26.17], [-0.07, 8.3, 26.27], [-4.08, 4.07, 28.06], [0.4, 8.38, 29.84], [-2.1, 5.89, 30.45], [-4.14, 8.29, 6.66], [-2.06, 10.36, 7.04], [-2.07, 10.36, 8.85], [-2.08, 10.37, 10.66], [-4.15, 4.14, 10.81], [-2.07, 10.36, 13.24], [-4.15, 4.15, 13.42], [-4.15, 8.29, 15.25], [-4.15, 8.29, 17.07], [-2.07, 10.36, 17.25], [-4.15, 8.29, 19.7], [-2.07, 10.36, 19.88], [-2.07, 10.36, 21.7], [-2.07, 10.36, 23.53], [-4.15, 4.15, 23.71], [-2.06, 10.36, 26.17], [-4.23, 4.12, 26.25], [-4.0, 8.26, 28.06], [-3.69, 3.98, 29.81], [-1.81, 9.96, 30.31], [-8.28, 4.14, 6.66], [-6.21, 6.22, 7.04], [-6.22, 6.22, 8.85], [-6.22, 6.22, 10.66], [-4.15, 8.29, 10.81], [-6.22, 6.22, 13.24], [-4.15, 8.29, 13.42], [0.0, 0.0, 15.25], [0.0, 0.0, 17.07], [-6.22, 6.22, 17.25], [-8.29, 4.15, 19.7], [-6.22, 6.22, 19.88], [-6.22, 6.22, 21.7], [-6.22, 6.22, 23.53], [-4.15, 8.29, 23.71], [-6.2, 6.21, 26.18], [-4.26, 8.32, 26.27], [-8.05, 4.11, 28.74], [-3.64, 8.03, 29.81], [-5.9, 6.57, 30.24], [0.01, 4.14, 6.66], [2.08, 6.22, 7.04], [2.08, 6.22, 8.85], [2.07, 6.22, 10.66], [4.14, 8.29, 10.81], [2.07, 6.22, 13.24], [4.15, 8.29, 13.42], [0.0, 4.15, 15.25], [0.0, 4.15, 17.07], [2.07, 6.22, 17.25], [0.0, 4.15, 19.7], [2.07, 6.22, 19.88], [2.07, 6.22, 21.7], [2.07, 6.22, 23.53], [4.15, 8.29, 23.71], [2.11, 6.22, 26.22], [4.15, 8.3, 26.96], [0.12, 4.19, 28.01], [-7.91, 4.19, 30.64], [1.86, 6.39, 30.46], [0.01, 8.29, 6.66], [-2.06, 2.07, 7.04], [-2.07, 2.07, 8.85], [-2.08, 2.08, 10.66], [-0.0, 4.14, 10.81], [-2.07, 2.07, 13.24], [0.0, 4.15, 13.42], [0.0, 8.29, 15.25], [0.0, 8.29, 17.07], [-2.07, 2.07, 17.25], [0.0, 8.29, 19.7], [-2.07, 2.07, 19.88], [-2.07, 2.07, 21.7], [-2.07, 2.07, 23.53], [0.0, 4.15, 23.71], [-2.05, 2.08, 26.18], [-0.1, 4.12, 26.21], [0.09, 8.29, 28.07], [0.46, 4.27, 29.75], [-1.89, 2.1, 30.12], [-5.12, 9.66, 50.98], [-4.16, 6.4, 50.76], [-2.14, 10.45, 50.53], [-3.21, 3.11, 50.58], [-2.09, 10.54, 47.4], [-1.11, 7.3, 47.36], [-3.17, 3.18, 47.35], [-4.28, 6.16, 47.18], [-7.33, 5.23, 44.1], [-2.21, 10.29, 43.94], [-4.28, 6.14, 43.94], [-1.24, 7.06, 43.78], [-4.3, 6.12, 40.68], [-3.32, 2.89, 40.52], [-1.25, 7.03, 40.52], [-2.35, 10.02, 40.36], [-5.42, 9.07, 37.3], [-4.48, 5.85, 37.08], [-2.39, 10.04, 37.11], [-3.44, 2.64, 37.02], [-2.35, 9.85, 33.8], [-5.6, 8.69, 33.96], [-7.74, 4.45, 32.81], [-4.61, 5.53, 33.39], [-0.97, 7.59, 50.98], [-0.01, 4.33, 50.76], [2.01, 8.38, 50.53], [-7.36, 5.19, 50.58], [2.06, 8.46, 47.4], [-5.26, 9.38, 47.36], [-7.32, 5.25, 47.35], [-0.13, 4.09, 47.18], [-3.19, 3.16, 44.1], [1.93, 8.22, 43.94], [-0.14, 4.07, 43.94], [-5.38, 9.13, 43.78], [-0.15, 4.05, 40.68], [-7.47, 4.96, 40.52], [-5.39, 9.1, 40.52], [1.8, 7.95, 40.36], [-1.25, 7.02, 37.33], [-0.26, 3.74, 37.05], [1.85, 7.93, 37.1], [-7.61, 4.66, 36.82], [1.66, 7.87, 33.76], [-1.45, 6.63, 34.07], [-3.48, 2.67, 33.92], [-0.51, 3.44, 33.2]], "largest_force_eV_per_A": 0.043}, "notes_on_the_results": {"warnings": ["Alone, the slab of Ba₂ZnN₂ carries a field, by which its bare levels were moved 0.13 eV.", "Alone, the slab of Ba₂ZnN₂ has states deep in its gap, as a face that isn't fully reconstructed does. Its bare levels, the dipole and the work may therefore be far from a real surface's, and so may the line-up where the crystals hardly bond."]}, "run_times": ["structure search with the learned potential PET-MAD and D3 (148 atoms): 284 s on 16 vCPUs (AMD EPYC).", "r²SCAN+rVV10 potentials and edges of a bulk crystal in our DFT code, 2 runs (4 to 5 atoms): 5 s each on 16 vCPUs (AMD EPYC).", "HSE06 band edges of a bulk crystal in our DFT code, 2 runs (4 to 5 atoms): 9 s each on 16 vCPUs (AMD EPYC, Intel Xeon).", "r²SCAN+rVV10 relaxation of a slab in our DFT code, 2 runs (100 to 148 atoms): 1,241 to 2,064 s each on 16 vCPUs (AMD EPYC, Intel Xeon).", "r²SCAN+rVV10 single point of a slab in our DFT code, 2 runs (100 to 148 atoms): 218 to 873 s each on 16 vCPUs (AMD EPYC, Intel Xeon).", "r²SCAN+rVV10 relaxation of a slab in our DFT code (48 atoms): 68 s on 16 vCPUs (Intel Xeon).", "r²SCAN+rVV10 single point of a slab in our DFT code (48 atoms): 15 s on 16 vCPUs (AMD EPYC)."]}